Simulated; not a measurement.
{"series": "Paramagnetic pairs with B on a site of Si in hafnon, HfSiO₄, at the charge +1", "what_changes": "its partner (a small v is a vacancy)", "about": "These values are gathered from the members' own records, and the series may have further members that aren't given here. A pair of members is compared in the methods that have both. The methods disagree on it if two put it in opposite orders, each by more than any stated margin, and it's otherwise too close to tell if one is within that margin. Signs are counted likewise. A percentage is null where the mean size is within the margin. Agreement between methods doesn't show that they're right.", "quantities": [{"quantity": "the principal hyperfine coupling of ¹⁷⁷Hf, for the shell and along the axis where it's largest in HSE06, in MHz", "methods_and_checks": ["These are calculated by DFT in VASP, in HSE06, a dielectric-dependent PBE0, r²SCAN and PBEsol, all at HSE06's static structure, with no spin–orbit coupling. Even in the hybrids, a small isotropic part can be off by tens of per cent or more for that reason, as each record's tests on radicals show. Each cell has one k-point. For the same spin density a coupling goes as 1/S. Against measured couplings, HSE06's median error in size was 7% for nuclei other than transition-metal guests' own, which passed our check, and 39% for those, which missed it: d³ and d⁵ ions were too small, and the d⁷ and d⁸ ions of Co, Ni and Cu too large."], "members": [{"member": "F_O, S = 1/2", "HSE06": -9.07, "DD-PBE0": -9.13, "r²SCAN": -8.71, "PBEsol": -7.08}, {"member": "H_i, S = 1/2", "HSE06": -11.2, "DD-PBE0": -11.3, "r²SCAN": -11.1, "PBEsol": -8.76}, {"member": "P_Si, S = 1/2", "HSE06": -12.1, "DD-PBE0": -12.2, "r²SCAN": -11.9, "PBEsol": -9.54}], "agreement": {"margin": 1.0, "all methods": {"on_each_member's_sign": {"agree": 3, "disagree": 0}, "on_each_pair's_order": {"agree": 2, "disagree": 0, "too_close_to_tell": 1}}, "DD-PBE0 against HSE06": {"on_each_member's_sign": {"agree": 3, "disagree": 0}, "on_each_pair's_order": {"agree": 2, "disagree": 0, "too_close_to_tell": 1}, "mean_difference": -0.0867, "mean_absolute_difference_as_percent_of_the_mean_size": 0.8, "mean_absolute_difference_in_changes_between_members_as_percent_of_their_mean_size": 1.3}, "r²SCAN against HSE06": {"on_each_member's_sign": {"agree": 3, "disagree": 0}, "on_each_pair's_order": {"agree": 2, "disagree": 0, "too_close_to_tell": 1}, "mean_difference": 0.22, "mean_absolute_difference_as_percent_of_the_mean_size": 2.0, "mean_absolute_difference_in_changes_between_members_as_percent_of_their_mean_size": 8.6}, "PBEsol against HSE06": {"on_each_member's_sign": {"agree": 3, "disagree": 0}, "on_each_pair's_order": {"agree": 2, "disagree": 0, "too_close_to_tell": 1}, "mean_difference": 2.33, "mean_absolute_difference_as_percent_of_the_mean_size": 21.6, "mean_absolute_difference_in_changes_between_members_as_percent_of_their_mean_size": 18.8}}}, {"quantity": "the principal hyperfine coupling of ¹⁷O, for the shell and along the axis where it's largest in HSE06, in MHz", "methods_and_checks": ["These are calculated by DFT in VASP, in HSE06, a dielectric-dependent PBE0, r²SCAN and PBEsol, all at HSE06's static structure, with no spin–orbit coupling. Even in the hybrids, a small isotropic part can be off by tens of per cent or more for that reason, as each record's tests on radicals show. Each cell has one k-point. For the same spin density a coupling goes as 1/S. Against measured couplings, HSE06's median error in size was 7% for nuclei other than transition-metal guests' own, which passed our check, and 39% for those, which missed it: d³ and d⁵ ions were too small, and the d⁷ and d⁸ ions of Co, Ni and Cu too large."], "members": [{"member": "F_O, S = 1/2", "HSE06": -301.0, "DD-PBE0": -309.0, "r²SCAN": -279.0, "PBEsol": -162.0}, {"member": "H_i, S = 1/2", "HSE06": -310.0, "DD-PBE0": -315.0, "r²SCAN": -318.0, "PBEsol": -192.0}, {"member": "P_Si, S = 1/2", "HSE06": -311.0, "DD-PBE0": -317.0, "r²SCAN": -324.0, "PBEsol": -197.0}], "agreement": {"margin": 1.0, "all methods": {"on_each_member's_sign": {"agree": 3, "disagree": 0}, "on_each_pair's_order": {"agree": 2, "disagree": 0, "too_close_to_tell": 1}}, "DD-PBE0 against HSE06": {"on_each_member's_sign": {"agree": 3, "disagree": 0}, "on_each_pair's_order": {"agree": 2, "disagree": 0, "too_close_to_tell": 1}, "mean_difference": -6.33, "mean_absolute_difference_as_percent_of_the_mean_size": 2.1, "mean_absolute_difference_in_changes_between_members_as_percent_of_their_mean_size": 30.0}, "r²SCAN against HSE06": {"on_each_member's_sign": {"agree": 3, "disagree": 0}, "on_each_pair's_order": {"agree": 2, "disagree": 0, "too_close_to_tell": 1}, "mean_difference": 0.333, "mean_absolute_difference_as_percent_of_the_mean_size": 4.7, "mean_absolute_difference_in_changes_between_members_as_percent_of_their_mean_size": 350.0}, "PBEsol against HSE06": {"on_each_member's_sign": {"agree": 3, "disagree": 0}, "on_each_pair's_order": {"agree": 2, "disagree": 0, "too_close_to_tell": 1}, "mean_difference": 124.0, "mean_absolute_difference_as_percent_of_the_mean_size": 40.2, "mean_absolute_difference_in_changes_between_members_as_percent_of_their_mean_size": 250.0}}}, {"quantity": "the principal hyperfine coupling of ²⁹Si, for the shell and along the axis where it's largest in HSE06, in MHz", "methods_and_checks": ["These are calculated by DFT in VASP, in HSE06, a dielectric-dependent PBE0, r²SCAN and PBEsol, all at HSE06's static structure, with no spin–orbit coupling. Even in the hybrids, a small isotropic part can be off by tens of per cent or more for that reason, as each record's tests on radicals show. Each cell has one k-point. For the same spin density a coupling goes as 1/S. Against measured couplings, HSE06's median error in size was 7% for nuclei other than transition-metal guests' own, which passed our check, and 39% for those, which missed it: d³ and d⁵ ions were too small, and the d⁷ and d⁸ ions of Co, Ni and Cu too large."], "members": [{"member": "F_O, S = 1/2", "HSE06": 1.78, "DD-PBE0": 1.71, "r²SCAN": 2.93, "PBEsol": 2.89}, {"member": "H_i, S = 1/2", "HSE06": 1.45, "DD-PBE0": 1.39, "r²SCAN": 2.21, "PBEsol": 2.66}, {"member": "P_Si, S = 1/2", "HSE06": 1.25, "DD-PBE0": 1.2, "r²SCAN": 1.78, "PBEsol": 2.07}], "agreement": {"margin": 1.0, "all methods": {"on_each_member's_sign": {"agree": 3, "disagree": 0}, "on_each_pair's_order": {"agree": 0, "disagree": 0, "too_close_to_tell": 3}}, "DD-PBE0 against HSE06": {"on_each_member's_sign": {"agree": 3, "disagree": 0}, "on_each_pair's_order": {"agree": 0, "disagree": 0, "too_close_to_tell": 3}, "mean_difference": -0.06, "mean_absolute_difference_as_percent_of_the_mean_size": 4.0, "mean_absolute_difference_in_changes_between_members_as_percent_of_their_mean_size": null}, "r²SCAN against HSE06": {"on_each_member's_sign": {"agree": 3, "disagree": 0}, "on_each_pair's_order": {"agree": 0, "disagree": 0, "too_close_to_tell": 3}, "mean_difference": 0.813, "mean_absolute_difference_as_percent_of_the_mean_size": 54.5, "mean_absolute_difference_in_changes_between_members_as_percent_of_their_mean_size": null}, "PBEsol against HSE06": {"on_each_member's_sign": {"agree": 3, "disagree": 0}, "on_each_pair's_order": {"agree": 0, "disagree": 0, "too_close_to_tell": 3}, "mean_difference": 1.05, "mean_absolute_difference_as_percent_of_the_mean_size": 70.1, "mean_absolute_difference_in_changes_between_members_as_percent_of_their_mean_size": null}}}]}